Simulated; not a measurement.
{"material": "amorphous Ge₂₃Sb₁₈Te₅₉", "family": "chalcogenide glasses", "design": {"Ge": 23, "As": 0, "Sb": 18, "Si": 0, "Ga": 0, "chalcogens": {"Te": 100}}, "nominal_atomic_percent": {"Ge": 23, "Sb": 18, "Te": 59.0}, "method": "One small cell of this glass, which a learned potential quenched from the melt. r²SCAN-D3 in the DFT code relaxed the atoms without spin, in a cell whose volume the potential had set, and HSE06 was run on the result. A gap lies between a cell's highest filled and lowest empty levels at Γ. The gap without tail states leaves about four orbitals per hundred atoms out of each band. The formation energy is from the elements' crystals, with no correction. The quench is many orders of magnitude faster than any real melt's, and the glass has no hydrogen or pores, so a deposited film may be denser or lighter. This composition may crystallise or unmix when it is really melted. In tests r²SCAN-D3 lowered the potential's resting cells by 20 to 75 meV/atom, so the potential's structures are approximate.", "check_against_measurements": "None of these values has been checked against measurements.", "atoms_in_the_cell": {"Ge": 18, "Sb": 14, "Te": 46}, "shows_crystalline_order": false, "formation_energy_ev_per_atom": 0.029, "r2scan_gap_ev": 0.548, "r2scan_gap_without_tail_states_ev": 0.938, "hse06_gap_ev": 0.712, "hse06_gap_without_tail_states_ev": 1.204, "relaxation": {"converged": true, "steps": 17, "energy_change_ev": -2.338, "largest_force_left_ev_per_angstrom": 0.032}, "structure_from_the_learned_potential": {"cubic_cell_side_angstrom": 13.676, "positions_angstrom": {"Ge": [[13.198, 13.663, 11.032], [0.444, 11.02, 13.445], [11.379, 4.406, 12.828], [8.481, 3.433, 5.259], [7.317, 6.248, 13.374], [9.016, 1.159, 2.474], [6.583, 4.562, 6.431], [6.847, 0.521, 12.834], [10.364, 4.762, 6.497], [9.684, 8.621, 4.48], [8.303, 2.894, 9.649], [5.883, 4.131, 2.605], [7.055, 11.501, 2.883], [4.781, 8.627, 10.968], [8.526, 12.348, 4.953], [7.297, 13.434, 6.847], [13.113, 3.478, 9.297], [5.075, 1.014, 6.991]], "Sb": [[4.342, 9.372, 1.352], [0.775, 2.335, 12.88], [10.185, 10.884, 11.821], [4.552, 3.922, 12.498], [0.656, 4.975, 6.065], [7.137, 7.663, 4.305], [6.704, 11.956, 9.136], [13.009, 1.439, 1.616], [13.393, 9.847, 9.6], [2.415, 5.881, 10.122], [1.489, 0.668, 4.905], [12.582, 6.009, 2.48], [13.09, 9.971, 3.887], [4.402, 12.968, 12.803]], "Te": [[0.805, 12.198, 2.82], [6.093, 10.584, 12.122], [4.56, 4.894, 4.829], [3.759, 12.845, 5.483], [8.663, 9.142, 10.063], [1.772, 2.297, 9.64], [7.185, 3.149, 13.204], [8.358, 13.661, 10.743], [13.361, 6.103, 9.414], [5.874, 10.214, 5.311], [4.448, 13.605, 9.396], [1.573, 11.778, 11.02], [3.65, 8.921, 4.077], [11.502, 12.02, 9.524], [4.364, 9.495, 8.534], [6.176, 6.402, 10.859], [12.112, 12.945, 13.47], [2.418, 8.103, 11.911], [3.25, 1.939, 0.537], [9.9, 10.519, 6.28], [8.479, 12.875, 0.797], [9.156, 1.51, 7.41], [11.282, 2.512, 10.952], [7.486, 6.916, 7.091], [6.77, 1.61, 3.802], [3.202, 7.137, 7.667], [7.199, 9.065, 1.547], [5.762, 3.47, 8.673], [4.548, 12.228, 1.936], [9.637, 5.268, 9.009], [9.943, 6.538, 12.573], [13.55, 13.17, 6.942], [10.824, 8.327, 8.509], [0.761, 4.079, 3.387], [12.375, 9.1, 12.433], [0.915, 8.048, 2.453], [10.659, 3.114, 1.43], [12.375, 2.956, 6.752], [4.37, 5.843, 0.901], [8.349, 5.297, 3.001], [10.634, 0.086, 4.181], [0.232, 5.118, 13.248], [10.719, 9.587, 2.28], [0.836, 10.604, 6.901], [2.641, 2.963, 6.95], [11.617, 6.884, 5.278]]}}, "structure_relaxed_by_dft": {"cubic_cell_side_angstrom": 13.676, "positions_angstrom": {"Ge": [[13.274, 0.031, 10.971], [0.412, 11.185, 13.508], [11.651, 4.538, 12.688], [8.223, 2.992, 5.663], [7.511, 6.15, 0.339], [8.816, 1.475, 2.529], [6.368, 4.349, 6.663], [6.91, 0.439, 12.948], [10.233, 4.671, 5.868], [9.749, 8.567, 4.352], [8.143, 2.855, 9.712], [5.74, 3.844, 2.651], [7.017, 11.428, 3.025], [4.659, 8.849, 10.81], [8.594, 12.327, 4.91], [7.19, 13.136, 6.866], [13.142, 3.458, 9.151], [5.071, 0.866, 6.823]], "Sb": [[4.369, 9.348, 1.315], [1.021, 2.314, 13.107], [10.111, 10.967, 11.939], [4.492, 4.175, 12.593], [0.602, 5.057, 6.116], [7.27, 7.495, 4.142], [6.839, 11.739, 9.234], [13.121, 1.557, 1.732], [13.521, 9.754, 9.979], [2.893, 5.945, 9.785], [1.405, 0.41, 4.937], [12.596, 6.376, 2.48], [12.991, 10.182, 4.146], [4.415, 13.1, 12.803]], "Te": [[0.932, 12.209, 2.839], [5.939, 10.596, 12.267], [4.528, 4.897, 4.886], [3.714, 12.662, 5.579], [8.797, 9.073, 10.247], [1.674, 2.111, 9.371], [7.157, 3.116, 13.086], [8.482, 13.527, 10.91], [13.557, 5.992, 9.186], [6.038, 9.941, 5.303], [4.595, 13.421, 9.515], [1.634, 11.817, 11.042], [3.712, 8.906, 4.068], [11.575, 11.906, 9.671], [4.081, 10.06, 8.537], [5.831, 6.487, 10.582], [12.124, 13.136, 13.45], [2.295, 8.088, 11.616], [3.498, 2.126, 0.805], [9.76, 10.371, 6.26], [8.457, 12.956, 1.033], [8.941, 1.316, 7.576], [11.35, 2.631, 10.821], [7.491, 6.7, 7.203], [6.591, 1.51, 4.119], [3.377, 7.491, 7.472], [7.25, 8.948, 1.518], [5.578, 3.534, 9.051], [4.535, 12.284, 1.971], [9.483, 5.147, 8.457], [9.885, 6.372, 12.487], [13.296, 12.854, 6.763], [10.892, 8.482, 8.583], [0.67, 4.31, 3.265], [12.423, 9.165, 12.638], [0.826, 8.52, 2.348], [10.902, 3.14, 1.06], [12.357, 2.993, 6.607], [4.338, 5.977, 1.034], [8.29, 5.065, 2.694], [10.545, 0.261, 4.143], [0.573, 5.104, 13.091], [10.557, 9.471, 2.086], [0.718, 10.34, 6.795], [2.706, 3.3, 6.969], [11.92, 7.258, 5.19]]}}, "run_times": ["a learned potential's quench at 0.5 K/ps in LAMMPS, 4 melts to a run, 4 runs (400 atoms): 5,570 to 6,731 s each on 4 vCPUs (AMD EPYC).", "a learned potential's quench of 6 small cells in LAMMPS (78 atoms): 208 s on 4 vCPUs (AMD EPYC).", "r²SCAN-D3 relaxation, 6 runs (78 to 79 atoms): 244 to 568 s each on 16 vCPUs (AMD EPYC, Intel Xeon).", "r²SCAN-D3 single point, 6 runs (78 to 79 atoms): 9 to 31 s each on 16 vCPUs (AMD EPYC, Intel Xeon).", "HSE06 single point, 6 runs (78 to 79 atoms): 25 to 118 s each on 16 vCPUs (AMD EPYC, Intel Xeon)."]}